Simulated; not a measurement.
{"formula": "Li3CmAs2", "space_group": "P-3m1", "property": "orbital make-up of the electronic states", "method": {"name": "r²SCAN, with Löwdin's projections of the states", "program": "our DFT code", "known_error": "In our tests on 61 crystals, our DFT code and VASP agreed within 0.05 eV on a centre and 1 point on a share nine times in ten, but another choice of orbitals often changes a share by 10 to 60% of itself, and typically moves a centre by 0.1 eV, or by 0.3 for an early metal's d and 0.7 for a metal's p."}, "notes": ["Our DFT code projects the states on free atoms' orbitals, made orthogonal by Löwdin's method, and our own script averages over energy, so counts and shares are approximate.", "A shell's centre is the mean energy of the middle 80% of its filled states, over all its element's atoms, and its marks are the means around their 10% and 90% points. Its count includes its share of the bonds, so a formally empty shell has one too.", "Energies are from the Fermi level, and states are counted down to −12 eV, or −17 for Cm 6d, As 4s and As 4p. A shell may have gaps between its marks, so its centre is a mean and needn't be a level. Weight in a distant band can pull a mark far out, and the centre too.", "In reality the 5f states of Cm are much changed by spin–orbit coupling and by correlation, which are left out, so their figures are only a rough guide.", "Densities of states are of both spins, and are converged to about 5%, except beside narrow peaks and in dips. Those at the Fermi level are averaged over about 0.1 eV, so beside a steep edge they take in its tail.", "The rest of the states lies in shells that aren't named, such as most elements' outer s, or in no orbital, as between the atoms. Most metals' empty p shells aren't projected on, so their neighbours' counts and shares take in part of that weight.", "The d shell of Cm is wide enough to take in part of the neighbours' states, so its weight in the filled states and at the Fermi level can be too high.", "The remaining notes are on the crystal's structure and ground state.", "Nearly all the compounds of Cm from which the hull is built are copies of like elements' compounds, so a missing competing phase is likelier than usual.", "r²SCAN can choose the wrong magnetic order in a metal."], "caution": "The crystal's structure or ground state is in some doubt; see the notes after the results.", "values": {"filled_shells": {"Cm 6d": {"electrons_per_atom": 2.1, "centre_eV": null, "lower_mark_eV": null, "upper_mark_eV": -1.6}, "Cm 5f": {"electrons_per_atom": 7.1, "centre_eV": -3.87, "lower_mark_eV": -4.1, "upper_mark_eV": -3.5}, "As 4s": {"electrons_per_atom": 1.6, "centre_eV": -10.68, "lower_mark_eV": -11.1, "upper_mark_eV": -9.5}, "As 4p": {"electrons_per_atom": 4.4, "centre_eV": -2.61, "lower_mark_eV": -4.1, "upper_mark_eV": -1.4}}, "states_at_the_fermi_level_per_eV_per_atom": 0.011, "mean_states_per_eV_per_atom_in_ranges_from_the_fermi_level": {"−1.5 to 0 eV": 0.15, "−0.3 to 0 eV": 0.009, "0 to 0.3 eV": 0.023, "0 to 1.5 eV": 0.63}, "shares_at_the_fermi_level_percent": {"Cm 6d": 57, "As 4p": 33, "Cm 5f": 2, "the rest": 8}, "states_at_the_fermi_level_per_eV_per_atom_of_its_element": {"Cm 6d": 0.037, "Cm 5f": 0.001, "As 4s": 0.0, "As 4p": 0.011}}, "structure": {"cell": {"a": 4.264, "c": 6.875}, "sites": [["Li", "1a", 0, 0, 0], ["Li", "2d", "1/3", "2/3", 0.1441], ["Cm", "1b", 0, 0, 0.5], ["As", "2d", "1/3", "2/3", 0.7544]], "relaxed_in": "r²SCAN", "starting_structure": "a guess, made by putting other elements into another crystal's structure, with its cell estimated from like compounds, by learned potentials and a fit to DFT's volumes"}, "ground_state": {"method": "r²SCAN", "program": "our DFT code", "energy_above_hull_meV_per_atom": 0, "magnetic_order": "ferromagnetic", "kind_of_order_is_decided_in_this_method": false}, "notes_on_the_results": {"notes": ["Part of Cm 6d lies far down, among the s bands, which pull its lower mark down to −10.3 eV, and can pull its centre too, which comes out at −3.48 eV, so neither is given as a value.", "Within 1.5 eV of the Fermi level the density of states, per eV and atom and averaged over about 0.1 eV, is highest (2.79) at +1.45 eV. Within 1.5 eV of the Fermi level it is lowest (0.006) at −0.05 eV.", "The remaining notes are on the crystal's structure and ground state.", "The magnetic order is undecided, since the lowest states are too close to rank with confidence.", "The gap depends on the order: in r²SCAN and on the same k-points, another state, with opposed spins and no net moment, has a gap of 0.49 eV.", "The ground state's bands, in r²SCAN, touch or overlap only slightly, and that functional can close a real gap."]}, "run_times": {"this_property": ["Our DFT code, r²SCAN single point with density of states (6 atoms, 500 k-points, 3,240-point k-mesh for the density of states, spin-polarised): 25 s on 16 vCPUs (Intel Xeon)."]}}